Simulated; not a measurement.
{"series": "Ordered monolayers: R = 1H,1H,2H,2H-perfluorohexyl; bare NiAl(110); 2.89 molecules per nm²", "what_changes": "the head", "about": "These values are gathered from the members' own records, and the series may have further members that aren't given here. A pair of members is compared in the methods that have both. The methods disagree on it if two put it in opposite orders, each by more than any stated margin, and it's otherwise too close to tell if one is within that margin. Signs are counted likewise. A percentage is null where the mean size is within the margin. Agreement between methods doesn't show that they're right.", "quantities": [{"quantity": "the energy of the equation, per molecule, in eV", "methods_and_checks": ["Plane-wave PAW DFT in VASP 6.6.1, at 0 K with no vibrations. rev-vdW-DF2 relaxed the structures, and r²SCAN+rVV10, optB88-vdW and BEEF-vdW are single points on those. These calculations missed our marks against measured monolayers, as their changes of work function are off by 69 to 87%, mostly too negative, and their energies are unchecked. A second, harder search of 55 random layers found a packing over 0.1 eV lower for 3 of them, by up to 0.3 eV (16%). It moved their changes of work function, which depend strongly on the packing, by about 0.14 eV (12%) on average, and by up to 1.6 eV."], "members": [{"member": "R–COOH → RCOO* + ½ H₂", "rev-vdW-DF2": -1.92, "r²SCAN+rVV10": -2.02, "optB88-vdW": -2.32, "BEEF-vdW": -1.87}, {"member": "R–PO(OH)₂ → RPO₃H* + ½ H₂", "rev-vdW-DF2": -2.68, "r²SCAN+rVV10": -2.83, "optB88-vdW": -3.11, "BEEF-vdW": -2.51}, {"member": "R–SH → RS* + ½ H₂", "rev-vdW-DF2": -1.55, "r²SCAN+rVV10": -1.76, "optB88-vdW": -1.74, "BEEF-vdW": -1.27}], "agreement": {"margin": 0.1, "all methods": {"on_each_member's_sign": {"agree": 3, "disagree": 0}, "on_each_pair's_order": {"agree": 3, "disagree": 0}}, "r²SCAN+rVV10 against rev-vdW-DF2": {"on_each_member's_sign": {"agree": 3, "disagree": 0}, "on_each_pair's_order": {"agree": 3, "disagree": 0}, "mean_difference": -0.153, "mean_absolute_difference_as_percent_of_the_mean_size": 7.5, "mean_absolute_difference_in_changes_between_members_as_percent_of_their_mean_size": 9.7}, "optB88-vdW against rev-vdW-DF2": {"on_each_member's_sign": {"agree": 3, "disagree": 0}, "on_each_pair's_order": {"agree": 3, "disagree": 0}, "mean_difference": -0.34, "mean_absolute_difference_as_percent_of_the_mean_size": 16.6, "mean_absolute_difference_in_changes_between_members_as_percent_of_their_mean_size": 21.2}, "BEEF-vdW against rev-vdW-DF2": {"on_each_member's_sign": {"agree": 3, "disagree": 0}, "on_each_pair's_order": {"agree": 3, "disagree": 0}, "mean_difference": 0.167, "mean_absolute_difference_as_percent_of_the_mean_size": 8.1, "mean_absolute_difference_in_changes_between_members_as_percent_of_their_mean_size": 20.4}}}, {"quantity": "the change of work function, in eV", "methods_and_checks": ["Plane-wave PAW DFT in VASP 6.6.1, at 0 K with no vibrations. rev-vdW-DF2 relaxed the structures, and r²SCAN+rVV10, optB88-vdW and BEEF-vdW are single points on those. These calculations missed our marks against measured monolayers, as their changes of work function are off by 69 to 87%, mostly too negative, and their energies are unchecked. A second, harder search of 55 random layers found a packing over 0.1 eV lower for 3 of them, by up to 0.3 eV (16%). It moved their changes of work function, which depend strongly on the packing, by about 0.14 eV (12%) on average, and by up to 1.6 eV."], "members": [{"member": "R–COOH → RCOO* + ½ H₂", "rev-vdW-DF2": 0.09, "r²SCAN+rVV10": -0.02, "optB88-vdW": 0.12, "BEEF-vdW": 0.17}, {"member": "R–PO(OH)₂ → RPO₃H* + ½ H₂", "rev-vdW-DF2": -0.38, "r²SCAN+rVV10": -0.47, "optB88-vdW": -0.38, "BEEF-vdW": -0.32}, {"member": "R–SH → RS* + ½ H₂", "rev-vdW-DF2": -0.11, "r²SCAN+rVV10": -0.22, "optB88-vdW": -0.08, "BEEF-vdW": -0.02}], "agreement": {"margin": 0.3, "all methods": {"on_each_member's_sign": {"agree": 1, "disagree": 0, "too_close_to_tell": 2}, "on_each_pair's_order": {"agree": 1, "disagree": 0, "too_close_to_tell": 2}}, "r²SCAN+rVV10 against rev-vdW-DF2": {"on_each_member's_sign": {"agree": 1, "disagree": 0, "too_close_to_tell": 2}, "on_each_pair's_order": {"agree": 1, "disagree": 0, "too_close_to_tell": 2}, "mean_difference": -0.103, "mean_absolute_difference_as_percent_of_the_mean_size": null, "mean_absolute_difference_in_changes_between_members_as_percent_of_their_mean_size": 4.3}, "optB88-vdW against rev-vdW-DF2": {"on_each_member's_sign": {"agree": 1, "disagree": 0, "too_close_to_tell": 2}, "on_each_pair's_order": {"agree": 1, "disagree": 0, "too_close_to_tell": 2}, "mean_difference": 0.02, "mean_absolute_difference_as_percent_of_the_mean_size": null, "mean_absolute_difference_in_changes_between_members_as_percent_of_their_mean_size": 6.4}, "BEEF-vdW against rev-vdW-DF2": {"on_each_member's_sign": {"agree": 1, "disagree": 0, "too_close_to_tell": 2}, "on_each_pair's_order": {"agree": 1, "disagree": 0, "too_close_to_tell": 2}, "mean_difference": 0.0767, "mean_absolute_difference_as_percent_of_the_mean_size": null, "mean_absolute_difference_in_changes_between_members_as_percent_of_their_mean_size": 6.4}}}]}